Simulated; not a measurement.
{"property": "local vibrational modes of a defect", "host": "4H-SiC", "formula": "SiC", "defect": "P on a site of C paired with a vacancy of Si", "symbol": "P_C–v_Si", "charge": "-3", "space_group_of_the_host": "P6_3mc", "series": ["Local modes of P on a site of C paired with another defect, in 4H-SiC", "Local modes of P_C–v_Si in 4H-SiC, by charge", "Local modes of P_C–v_Si(-3) across hosts"], "method": "Every value is calculated by DFT, and not measured, in the plane-wave PAW program VASP 6.6.1, and is in the meta-GGA r²SCAN unless it's under another method's name. The cell has 96 sites, on the lattice of r²SCAN in our DFT code, with one mean-value k-point, a cutoff of 500 eV and the PAW files C_GW_new, P_GW and Si. Its charge has a uniform background, and its forces no correction for that. Each run began with a rough one in PBEsol, from neutral atoms, whose mismatch in charge can set off a BRMIX warning there. The form and spin that it starts from were the lowest at this charge in HSE06, in a search of many sites, shapes and spins in our DFT code, on an earlier build, in which this charge is stable for some Fermi levels. That leaves out states whose carrier spreads into the host's bands. Such a search misses a lower form in about 4% of cases. r²SCAN relaxed that start, and moved the light atom (P#1) by ±0.02 Å along three axes. The other force constants began as the perfect supercell's in r²SCAN, with guessed springs for new bonds. Those that a local mode needs were then calculated, by further moves along it, until at least 95% of it lay along calculated moves. That analysis is by our own code. To compare methods, the screened hybrid HSE06 and the GGAs PBEsol and RPBE were each set to relax the defect in that cell, and to move one light atom there along its stiffest axis. All keep that one lattice. Each method's own would change its values. There is no dispersion term, spin–orbit coupling, temperature or zero-point expansion of the lattice.", "lab_check": "For modes of heavier atoms, r²SCAN passed a check against 45 measured lines in semiconductors, with none in an oxide. It found no mode for one. Its harmonic values of the rest were 2.0% off on average and 9% at worst, and its changes between defects in one host were 8% off, with the right sign in 269 of the 270 that were over 3%. HSE06 was about 2% off, and PBEsol and RPBE 3 to 4% too low. Over both H and heavier atoms, 45 isotope shifts were 4.6% off. Most of the measured lines were read in abstracts, reviews and tables, and no mode in a gap of the host's bands was among them.", "known_error": "In 95 defects in oxides, nitrides and other crystals with wide gaps, a cell of about twice this size changed local modes by 0.5% on average and 2.6% at most, but for one that relaxed otherwise. A 2×2×2 k-mesh changed those of about 120 defects by 0.2% on average and 3% at most. Harder PAW files at 950 eV changed 115 defects' modes by 0.5% on average and 7% at most. Moving every atom changed three defects' by at most 0.2%. A mode near a band's edge can count as local in one cell and not in another, and one can be missed if it's weakly localised, above all in a gap, or if it lies mostly on a displaced neighbour. Under 1,000 cm⁻¹ HSE06's values, which come from its forces, are now and then rough. ", "definitions": "A local mode here lies outside the perfect crystal's phonon bands (over 1% above their top, or in a gap and 2.5% clear of them), and has at least 30% of its kinetic energy on the light atoms and their neighbours. The defect's other atoms may have modes of their own, which are given apart, and only where they were calculated and lie over 2% above the bands. The point group is that of the atoms within about 3 Å of the defect, to 0.05 Å. Modes that it makes degenerate are given as one, at their mean, since the cell's shape and its k-points can split them, and can lower the point group too. Wavenumbers are harmonic unless they're called anharmonic, and are for each element's commonest isotope. Whether a mode shows in infrared absorption or Raman scattering isn't calculated. A light atom's force constants and own wavenumbers are with every other atom held, along its three principal axes, and aren't lines of a spectrum. Its quartiles are those of the wavenumbers among which its kinetic energy along that axis is shared once all atoms move. Inside the host's bands these are rough, since they rest mostly on the perfect crystal's force constants, and are no sharp lines. A small v is a vacancy.", "structure_in_r²SCAN": {"shape": "One P lies 0.52 Å from a 4-fold site of C, with 3 Si at 2.18 Å. A 4-fold site of Si is empty, 1.37 Å from the P.", "point_group": "C3v", "atoms_Å": {"P#1": "0.000 0.000 0.000", "Si#2": "1.602 -0.928 1.147", "Si#3": "-1.607 -0.930 1.144", "Si#4": "0.000 1.856 1.148"}, "largest_force_left_eV/Å": 0.004}, "electrons_in_r²SCAN": {"net_spin_μB": 0, "least_gap_within_one_spin_at_the_k_point_eV": 1.61, "energies_of_other_net_spins_above_it_unrelaxed_eV": {"2 μB": 1.63}}, "top_of_the_host's_phonon_bands_in_r²SCAN": "956 cm⁻¹, from the force constants of a perfect cell of 160 sites. Those lack the long-range field of the longest longitudinal optical waves, which may lie higher, or in a gap. Without that field a gap among the optical bands can also close, and a mode in it then isn't listed.", "local_modes": "In r²SCAN none was found about P#1, whose motion is shared among the host's own modes, or only weakly localised.", "light_atoms_in_r²SCAN": [{"atom": "P#1", "neighbours_Å": {"Si#2": 2.178, "Si#3": 2.181, "Si#4": 2.182}, "principal_axes": [{"axis": "-0.10 -1.00 0.01", "force_constant_eV/Å²": 20.4, "own_wavenumber_cm⁻¹": 423, "quartiles_cm⁻¹": [260, 390, 550]}, {"axis": "0.99 -0.10 0.02", "force_constant_eV/Å²": 20.2, "own_wavenumber_cm⁻¹": 421, "quartiles_cm⁻¹": [270, 390, 560]}, {"axis": "-0.02 0.01 1.00", "force_constant_eV/Å²": 12.2, "own_wavenumber_cm⁻¹": 327, "quartiles_cm⁻¹": [200, 200, 380]}]}], "own_wavenumber_of_P#1_along_its_stiffest_axis": {"by_method_cm⁻¹": {"r²SCAN": 423, "HSE06": 422, "PBEsol": 379, "RPBE": 390}, "methods'_range_as_%_of_their_mean": 11.0}, "bonds_by_method_Å": {"mean from P#1 to Si#2, Si#3 and Si#4": {"r²SCAN": 2.18, "HSE06": 2.184, "PBEsol": 2.223, "RPBE": 2.213}}, "host_crystal": {"primitive_cell_Å": ["3.0779 0.0000 0.0000", "-1.5390 2.6655 0.0000", "0.0000 0.0000 10.0772"], "supercell_matrices": {"96 sites": [[4, 2, 0], [-2, 2, 0], [1, 2, 1]]}}, "run_times": ["r²SCAN relaxation, force constants and local modes, in VASP, in the small cell (95 atoms): 626 s on 16 vCPUs (AMD EPYC).", "HSE06 relaxation and displacements, in VASP, in the small cell (95 atoms): 525 s on 32 vCPUs (AMD EPYC).", "PBEsol relaxation and displacements, in VASP, in the small cell (95 atoms): 139 s on 16 vCPUs (Intel Xeon).", "RPBE relaxation and displacements, in VASP, in the small cell (95 atoms): 203 s on 16 vCPUs (AMD EPYC).", "r²SCAN single point at another spin, in VASP, in the small cell (95 atoms): 131 s on 16 vCPUs (Intel Xeon)."]}